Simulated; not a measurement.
{"formula": "Ca2EuBi2", "space_group": "P-3m1", "property": "effective masses", "method": {"name": "r²SCAN+rVV10 without spin–orbit coupling or phonons, as the bare bands' conductivity masses, averaged over each edge's carriers at 300 K", "program": "The DFT code and BoltzTraP2 26.3.1", "known_error": "We have no test on magnets or on bands as narrow as its holes', whose masses depend strongly on the functional, and whose real carriers often hop as small polarons."}, "notes": ["A carrier's mass is the harmonic mean over directions.", "The distance to the next band is the least at one k-point, among the states within 0.1 eV of the edge.", "The moments are held in their order, which a real crystal may have lost at 300 K. Another order, even of nearly the same energy, can halve or double a heavy mass.", "r²SCAN+rVV10 puts europium's filled 4f states too high, so the holes here may be theirs where a real crystal's aren't.", "The remaining notes are on the crystal's structure and ground state.", "r²SCAN can make the volume of a compound of divalent Eu 5% too small.", "r²SCAN puts europium's filled 4f states too high, so the real gap may be much wider than r²SCAN's.", "The ground state's two gaps alone don't show whether spin–orbit coupling has inverted the bands.", "With spin–orbit coupling a gap in r²SCAN+rVV10 is usually too narrow, unless the bands are inverted, so it needn't be nearer the real one than the gap without.", "r²SCAN+rVV10 can choose the wrong magnetic order, or give one to a crystal that really has none."], "caution": "Some of these results are doubtful; see the notes after them.", "structure": {"cell": {"a": 5.181, "c": 7.857}, "sites": [["Ca", "2d", "1/3", "2/3", 0.3506], ["Eu", "1a", 0, 0, 0], ["Bi", "2d", "1/3", "2/3", 0.7716]], "relaxed_in": "r²SCAN+rVV10", "starting_structure": "a guess, made by putting other elements into another crystal's structure, and relaxing or resizing it with learned potentials"}, "values": {"electron_mass_mₑ": 0.61, "electron_masses_by_direction_mₑ": {"in the ab plane": 0.46, "along c": 1.8}, "electron_density_of_states_mass_mₑ": 1.5, "effective_density_of_conduction_states_at_300_K_per_cm3": 4.4e+19, "distance_to_the_next_conduction_band_of_its_spin_eV": 0.25, "hole_mass_mₑ": 13, "hole_masses_by_direction_mₑ": {"in the ab plane": 11, "along c": 29}, "hole_density_of_states_mass_mₑ": 8.6, "effective_density_of_valence_states_at_300_K_per_cm3": 6.4e+20, "distance_to_the_next_valence_band_of_its_spin_eV": 0.0}, "ground_state": {"method": "r²SCAN+rVV10", "program": "dft", "energy_above_hull_meV_per_atom": 32, "magnetic_order": "antiferromagnetic", "kind_of_order_is_decided_in_this_method": false}, "notes_on_the_results": {"notes": ["Spin–orbit coupling, which is left out, takes much of r²SCAN+rVV10's gap, so the real masses may be far from these, and even several times lighter.", "The gap of these bands, 0.36 eV, is well under HSE06's, 1.28, so their edges may be other states than the real ones, or have other shapes.", "The magnetic cell is twice as large as the crystal's primitive cell. That folds the bands, so the next band can be the same one, brought from another wavevector.", "The remaining notes are on the crystal's structure and ground state.", "The magnetic order is undecided, since the lowest states are too close to rank with confidence.", "The gap depends on the order: in r²SCAN+rVV10 and on the same k-points, another state, with a net moment of 7.0 μB per formula unit, has a gap that is 0.15 eV narrower."]}, "run_times": {"this_property": ["r²SCAN+rVV10 single point with band energies, 5 runs (10 atoms, 144 k-points, spin-polarised): from 19 s (bands at 25 k-points) to 94 s (bands at 320 k-points) on 16 vCPUs, summing to 4.1 min.", "BoltzTraP2, band interpolation and Boltzmann transport (10 atoms, 18 bands, 259 irreducible k-points): 5 s on 4 vCPUs (AMD EPYC).", "Together these used 66 vCPU-minutes."]}}